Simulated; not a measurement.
{"material": "amorphous Ge₂₈As₁₈Si₁₁Se₄₃", "family": "chalcogenide glasses", "design": {"Ge": 28, "As": 18, "Sb": 0, "Si": 11, "Ga": 0, "chalcogens": {"Se": 100}}, "nominal_atomic_percent": {"Ge": 28, "As": 18, "Si": 11, "Se": 43.0}, "method": "One small cell of this glass, which a learned potential quenched from the melt. r²SCAN-D3 in the DFT code relaxed the atoms without spin, in a cell whose volume the potential had set, and HSE06 was run on the result. A gap lies between a cell's highest filled and lowest empty levels at Γ. The gap without tail states leaves about four orbitals per hundred atoms out of each band. The formation energy is from the elements' crystals, with no correction. The quench is many orders of magnitude faster than any real melt's, and the glass has no hydrogen or pores, so a deposited film may be denser or lighter. This composition may crystallise or unmix when it is really melted. In tests r²SCAN-D3 lowered the potential's resting cells by 20 to 75 meV/atom, so the potential's structures are approximate.", "check_against_measurements": "None of these values has been checked against measurements.", "atoms_in_the_cell": {"As": 14, "Ge": 22, "Se": 34, "Si": 8}, "shows_crystalline_order": false, "formation_energy_ev_per_atom": -0.119, "r2scan_gap_ev": 0.495, "r2scan_gap_without_tail_states_ev": 1.35, "hse06_gap_ev": 0.839, "hse06_gap_without_tail_states_ev": 1.712, "relaxation": {"converged": true, "steps": 13, "energy_change_ev": -2.029, "largest_force_left_ev_per_angstrom": 0.029}, "structure_from_the_learned_potential": {"cubic_cell_side_angstrom": 12.973, "positions_angstrom": {"As": [[0.042, 0.813, 4.586], [2.897, 6.023, 11.411], [6.62, 6.939, 12.971], [7.509, 3.463, 1.531], [3.449, 2.456, 10.507], [11.323, 10.649, 0.732], [7.231, 9.217, 0.844], [0.815, 6.981, 1.91], [9.642, 12.248, 0.077], [6.755, 3.562, 12.143], [8.384, 11.956, 3.54], [1.072, 11.849, 5.677], [0.818, 5.643, 12.803], [12.35, 10.371, 4.591]], "Ge": [[5.091, 10.039, 10.643], [4.245, 3.513, 12.847], [6.13, 1.615, 2.374], [6.832, 5.946, 2.452], [9.924, 2.682, 1.683], [10.945, 0.836, 11.674], [11.464, 6.228, 2.209], [1.943, 1.01, 9.023], [7.251, 5.223, 8.33], [10.169, 0.238, 2.277], [8.382, 6.973, 11.2], [9.687, 8.901, 1.3], [2.88, 11.431, 3.881], [7.591, 6.568, 6.204], [5.36, 12.781, 8.333], [5.025, 0.586, 10.64], [6.342, 10.225, 6.303], [11.805, 0.656, 8.244], [0.381, 11.977, 9.389], [4.455, 7.927, 12.081], [8.445, 9.017, 9.815], [1.742, 4.942, 3.091]], "Se": [[4.019, 1.603, 1.377], [2.447, 8.043, 8.05], [10.721, 9.77, 9.727], [9.851, 0.918, 9.555], [10.837, 3.071, 12.483], [3.403, 9.227, 0.852], [7.56, 12.413, 7.194], [10.503, 7.127, 12.558], [3.599, 1.108, 7.096], [8.112, 8.757, 7.411], [5.487, 6.339, 9.558], [0.817, 9.03, 11.356], [3.009, 4.558, 7.3], [4.233, 5.873, 2.484], [0.23, 2.567, 8.366], [5.209, 7.191, 5.91], [5.918, 1.83, 4.723], [7.078, 1.229, 11.689], [2.717, 8.923, 4.291], [6.629, 12.325, 1.943], [7.347, 10.909, 10.728], [4.562, 10.511, 8.192], [6.365, 8.77, 3.141], [10.101, 7.808, 3.362], [3.902, 11.813, 11.767], [9.513, 2.038, 5.571], [10.448, 11.213, 5.877], [0.217, 0.055, 11.599], [1.535, 3.652, 0.925], [11.114, 4.105, 3.234], [6.561, 2.924, 8.141], [12.482, 6.315, 9.478], [1.393, 11.913, 1.863], [9.052, 5.135, 9.864]], "Si": [[4.139, 8.169, 2.697], [11.781, 8.072, 10.774], [7.772, 0.61, 5.191], [4.317, 3.02, 8.357], [11.104, 0.444, 5.951], [1.512, 7.308, 9.988], [12.286, 12.084, 2.866], [4.112, 6.488, 7.759]]}}, "structure_relaxed_by_dft": {"cubic_cell_side_angstrom": 12.973, "positions_angstrom": {"As": [[0.26, 1.119, 4.899], [2.755, 6.019, 11.386], [6.571, 6.969, 12.83], [7.589, 3.431, 1.479], [3.705, 2.457, 10.577], [11.408, 10.384, 0.84], [7.18, 9.3, 0.568], [0.75, 7.03, 2.068], [9.775, 12.065, 0.223], [6.985, 3.357, 12.091], [8.545, 12.006, 3.693], [1.251, 11.958, 5.74], [0.753, 5.799, 12.869], [12.408, 10.624, 4.679]], "Ge": [[4.894, 9.932, 10.563], [4.478, 3.716, 12.868], [6.24, 1.601, 2.333], [6.868, 6.14, 2.475], [9.968, 2.602, 1.755], [11.056, 0.636, 11.802], [11.462, 6.063, 2.048], [1.64, 1.205, 9.825], [7.211, 5.304, 8.195], [10.281, 0.195, 2.338], [8.439, 6.945, 11.039], [9.652, 8.819, 1.014], [2.92, 11.797, 3.77], [7.427, 6.444, 5.93], [5.341, 12.711, 8.238], [5.208, 0.532, 10.602], [5.849, 9.747, 6.06], [12.07, 0.762, 8.494], [0.762, 11.927, 9.201], [4.29, 7.866, 12.057], [8.284, 8.733, 9.32], [1.764, 4.855, 3.026]], "Se": [[4.08, 1.878, 1.48], [2.299, 8.016, 8.064], [10.466, 9.695, 9.71], [10.028, 0.67, 9.672], [10.919, 2.906, 12.57], [3.34, 9.313, 0.747], [7.382, 12.261, 7.062], [10.467, 6.735, 12.533], [3.706, 1.055, 7.097], [8.091, 8.747, 6.801], [5.429, 6.3, 9.515], [0.477, 9.0, 11.418], [2.95, 4.484, 7.292], [4.181, 6.076, 2.336], [0.171, 2.871, 9.061], [5.012, 7.144, 5.883], [6.243, 2.131, 4.673], [7.225, 1.001, 11.706], [2.868, 9.237, 4.25], [6.657, 12.254, 2.222], [7.226, 10.483, 10.601], [4.364, 10.491, 8.181], [6.434, 8.892, 2.939], [9.703, 7.421, 2.972], [3.982, 11.808, 11.714], [9.596, 2.14, 5.885], [10.625, 11.469, 6.105], [0.397, 12.902, 11.661], [1.427, 3.716, 0.839], [11.081, 4.06, 3.302], [6.558, 2.982, 8.053], [12.341, 6.33, 9.395], [1.265, 12.185, 1.915], [8.97, 5.001, 9.749]], "Si": [[4.139, 8.349, 2.624], [11.539, 7.985, 10.729], [7.911, 0.722, 5.268], [4.301, 2.937, 8.282], [11.358, 0.683, 6.249], [1.324, 7.335, 10.04], [12.469, 12.532, 3.267], [3.952, 6.465, 7.804]]}}, "run_times": ["a learned potential's quench at 0.5 K/ps in LAMMPS, 4 melts to a run, 4 runs (400 atoms): 9,217 to 9,330 s each on 4 vCPUs (AMD EPYC).", "a learned potential's quench of 6 small cells in LAMMPS (79 atoms): 295 s on 4 vCPUs (AMD EPYC).", "r²SCAN-D3 relaxation, 6 runs (77 to 79 atoms): 155 to 299 s each on 16 vCPUs (AMD EPYC, Intel Xeon).", "r²SCAN-D3 single point, 6 runs (77 to 79 atoms): 8 to 15 s each on 16 vCPUs (AMD EPYC, Intel Xeon).", "HSE06 single point, 6 runs (77 to 79 atoms): 23 to 45 s each on 16 vCPUs (AMD EPYC, Intel Xeon)."]}